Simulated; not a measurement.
{"formula": "Sc2RhSi3", "space_group": "P6_3/mmc", "property": "orbital make-up of the electronic states", "method": {"name": "r²SCAN, with Löwdin's projections of the states", "program": "our DFT code", "known_error": "In our tests on 61 crystals, our DFT code and VASP agreed within 0.05 eV on a centre and 1 point on a share nine times in ten, but another choice of orbitals often changes a share by 10 to 60% of itself, and typically moves a centre by 0.1 eV, or by 0.3 for an early metal's d and 0.7 for a metal's p."}, "notes": ["Our DFT code projects the states on free atoms' orbitals, made orthogonal by Löwdin's method, and our own script averages over energy, so counts and shares are approximate.", "A shell's centre is the mean energy of the middle 80% of its filled states, over all its element's atoms, and its marks are the means around their 10% and 90% points. Its count includes its share of the bonds, so a formally empty shell has one too.", "Energies are from the Fermi level, and states are counted down to −12 eV, or −17 for Sc 3d and Si 3p. A shell may have gaps between its marks, so its centre is a mean and needn't be a level. Weight in a distant band can pull a mark far out, and the centre too.", "Densities of states are of both spins, and are converged to about 5%, except beside narrow peaks and in dips. Those at the Fermi level are averaged over about 0.1 eV, so beside a steep edge they take in its tail.", "The rest of the states lies in shells that aren't named, such as most elements' outer s, or in no orbital, as between the atoms. Most metals' empty p shells aren't projected on, so their neighbours' counts and shares take in part of that weight.", "The d shell of Sc is wide enough to take in part of the neighbours' states, so its weight in the filled states and at the Fermi level can be too high."], "values": {"filled_shells": {"Sc 3d": {"electrons_per_atom": 1.9, "centre_eV": -2.28, "lower_mark_eV": -6.6, "upper_mark_eV": -0.4}, "Rh 4d": {"electrons_per_atom": 8.5, "centre_eV": -3.05, "lower_mark_eV": -4.9, "upper_mark_eV": -1.3}, "Si 3p": {"electrons_per_atom": 3.0, "centre_eV": -3.85, "lower_mark_eV": -7.9, "upper_mark_eV": -1.1}}, "states_at_the_fermi_level_per_eV_per_atom": 0.29, "mean_states_per_eV_per_atom_in_ranges_from_the_fermi_level": {"−1.5 to 0 eV": 0.48, "−0.3 to 0 eV": 0.3, "0 to 0.3 eV": 0.31, "0 to 1.5 eV": 0.42}, "shares_at_the_fermi_level_percent": {"Sc 3d": 47, "Si 3p": 25, "Rh 4d": 16, "the rest": 11}, "states_at_the_fermi_level_per_eV_per_atom_of_its_element": {"Sc 3d": 0.41, "Rh 4d": 0.28, "Si 3p": 0.14}}, "structure": {"cell": {"a": 7.966, "c": 7.317}, "sites": [["Sc", "2b", 0, 0, 0.25], ["Sc", "6h", 0.4871, 0.9742, 0.25], ["Rh", "4f", "1/3", "2/3", 0.5427], ["Si", "12k", 0.1673, 0.3346, 0.5042]], "relaxed_in": "r²SCAN", "starting_structure": "a guess, made by putting other elements into another crystal's structure, and relaxing or resizing it with learned potentials"}, "ground_state": {"method": "r²SCAN", "program": "our DFT code", "energy_above_hull_meV_per_atom": 43, "magnetic_order": "none"}, "notes_on_the_results": {"notes": ["Within 1.5 eV of the Fermi level the density of states, per eV and atom and averaged over about 0.1 eV, is highest (0.91) at the upper end of that range. Within 1.5 eV of the Fermi level it is lowest (0.25) at +0.55 eV."]}, "run_times": {"this_property": ["Our DFT code, r²SCAN single point with density of states (24 atoms, 5×5×5 k-mesh, 900-point k-mesh for the density of states): 27 s on 16 vCPUs (AMD EPYC)."]}}